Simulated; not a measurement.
{"reaction": "CoCl2 + NH3 → CoH(NH2)Cl2", "what": "Oxidative addition in the gas: the metal inserts into the N–H bond of NH3.", "about": "One reaction of two uncharged molecules in the gas. The first is a precursor for atomic layer or chemical vapour deposition, a fragment of one or the product of its earlier exchanges, and the other a co-reactant, etchant, by-product or radical that it may meet. Such reactions run where doses overlap, and are only analogues of those on a surface. The reaction was listed by rule, so the same pair may react faster in another way, and its molecules may never have been made. Each is taken as a monomer, though some, such as BH3 and many of Al's, dimerise. Formulas show which atoms are joined, and no multiple bonds.", "method": {"program": "PySCF 2.15.1, in Gaussian basis sets with density fitting. Elements beyond Kr have scalar-relativistic core potentials, and lighter ones no relativity.", "search": "The learned potential OrbMol-v2 searched each molecule's shapes, conformers and spins. It sought the path from random guesses with the bonds half made, and by drawing the free molecules together, and followed each saddle down on both sides. Isomers of one complex are taken to interconvert freely.", "structures": "The lowest few forms of each molecule and the lowest path's saddles were relaxed in ωB97X-D3(BJ), in def2-TZVP with def2-SVP on C and H. So were that path's intermediates, and the reactants' complex and the deepest one where the potential binds them by over 34 kJ/mol, in one whole spin. That functional also gave the harmonic vibrations (by finite differences), the dipoles, the Mayer bond orders and the Hirshfeld charges, whose free atoms are spherical, spin-restricted Hartree–Fock ones.", "energies": "Single points on those structures in def2-TZVPD, with no counterpoise correction. ωB97M-V is the main method, and each molecule has the spin that is lowest in it. Open shells are unrestricted, and so is a singlet saddle, pair's complex or molecule with a partly filled d shell, where ωB97X-D3(BJ) finds that lower. Those states were tested for stability only in that functional, from which the others start. The d⁰ molecules of Cr, Ru and Os were tested too, unless a doubt says otherwise, but are taken as open shells only where all four functionals prefer that by 8 kJ/mol or more, since exact exchange favours it. Other singlet molecules are restricted and untested. r²SCAN has no exact exchange, and usually puts barriers too low. Spin–orbit coupling is left out, but for the levels of free O, OH and halogen atoms, which are from separate first-order PBE0 runs in our DFT code.", "CCSD(T)": "On restricted Hartree–Fock orbitals with a frozen core, in def2-TZVPP, plus MP2's change on going to def2-QZVPP. It isn't extrapolated to a complete basis. Transition metals' outer s and p shells, and the d shells of Ga to Br and In to I, are correlated in these valence bases with no counterpoise correction, which overbinds their saddles and complexes (by up to 26 kJ/mol, or 39%, in a few tests in MP2).", "thermal_terms": "Ideal gases at 1 bar, of rigid rotors with unscaled harmonic vibrations, each in one conformer. The entropy of modes under about 100 cm⁻¹ is damped by Grimme's formula. All the methods share these terms."}, "known_errors": ["Against measurements on small molecules, ωB97M-V missed three of our five marks. Its reaction enthalpies are off by 7 kJ/mol on average (8%) in 27 cases with no transition metal, which passed, and by 20 (24%) in 14 with one, which missed. Its 16 rates of abstraction are off threefold on average, which passed. Its 12 other rates are off twentyfold, and their changes between like cases by 106%, which missed. The worst are its only two of transition metals: Ti(NMe2)4 with NH3 is ten million times too slow, for no known reason, and Fe(CO)4 with H2, which changes spin, 20,000 times too fast. Its 20 activation energies are off by 7 kJ/mol (42%), which missed. In that order CCSD(T), which lacks that Ti case, is off by 6%, 16%, elevenfold, eightfold and 21%. Four more cases have no calculated rate. Nearly all the rates are of silanes and germanes, and none is of Mo, W, Ru, Rh or Ir, nor of an exchange between centres, a silylation, an addition to an oxo or a transfer of O.", "In 47 random cases with a rate, most of them small, a separate search from other random starts gave one over ten times higher in 1 (2%), by 300,000 times, and over ten times lower in 2.", "DFT refines only the potential's lowest saddle for a stage, unless that fails. "], "caution": "Some of these results are doubtful; see the notes after them.", "molecules": {"CoCl2": {"spin": "quartet", "charges_e": ["Co +0.44"], "dipole_D": 0.0, "symmetry_number": 2}, "NH3": {"spin": "singlet", "reacting_bonds": ["N–H 1.01 Å, order 1.00"], "charges_e": ["N -0.33"], "dipole_D": 1.7, "symmetry_number": 3}, "CoH(NH2)Cl2": {"spin": "doublet", "reacting_bonds": ["Co–N 1.71 Å, order 1.24", "Co–H 1.42 Å, order 0.79"], "charges_e": ["Co +0.29"], "dipole_D": 3.24, "symmetry_number": 1}}, "the_parted_bond_in_the_product": "N–H 1.99 Å, order 0.15", "reaction_enthalpy_at_298_K_kJ_mol": {"ωB97M-V": 238.2, "PW6B95-D3(BJ)": 227.3, "PBE0-D3(BJ)": 221.1, "r²SCAN-D4": 131.7, "CCSD(T)": 176.8, "range": "106.5 kJ/mol, 54% of their mean size", "signs": "agree"}, "of_which_zero_point_kJ_mol": -3.8, "reaction_entropy_at_298_K_J_mol_K": -129.3, "ωB97M-V_reaction_free_energy_at_1_bar_kJ_mol": {"100 °C": 286.0, "200 °C": 298.1, "300 °C": 309.8, "400 °C": 321.1}, "paths": [{"whole_spin": "doublet", "tries": 192, "path": "The lowest found, which DFT didn't confirm whole, so it has no rate. A lower one may exist.", "stages": [{"no_saddle_in_DFT": "The potential has one between the reactants' complex and the product. DFT converged one from it, but its descents didn't reach those minima.", "electronic_energy_of_the_potentials_saddle_over_the_free_reactants_kJ_mol": {"ωB97M-V": 249.2, "PW6B95-D3(BJ)": 237.5, "PBE0-D3(BJ)": 231.5, "r²SCAN-D4": 142.2, "range": "107.0 kJ/mol, 50% of their mean size", "signs": "agree"}}]}, {"whole_spin": "quartet", "tries": 240, "path": "None was found, which doesn't show that the reaction is slow.", "lowest_complexes_found": [{"what": "the reactants' complex", "enthalpy_over_the_free_reactants_at_298_K_kJ_mol": {"ωB97M-V": -112.8, "PW6B95-D3(BJ)": -110.5, "PBE0-D3(BJ)": -116.7, "r²SCAN-D4": -115.2, "range": "6.2 kJ/mol, 5% of their mean size", "signs": "agree"}, "entropy_at_298_K_J_mol_K": -108.9, "parting": ["N–H 1.02 Å, order 0.98"], "forming": ["Co–N 2.09 Å, order 0.42", "Co–H 2.62 Å, order 0.00"], "charge_on_the_first_reactants_atoms_e": -0.3, "spin_on_them": 2.93}]}], "doubts": ["Some of these results are doubtful; see the notes after them."], "notes_on_the_results": {"caution": ["No quartet minimum was found for CoH(NH2)Cl2. In ωB97X-D3(BJ) every such start rearranged, the best to a form at least 357 kJ/mol lower, in which a new H–N bond has formed and a ligand has left the Co. So the values below are for a high-lying doublet, and not for what the pair would really form."], "doubts": ["CCSD(T) is unsure for CoH(NH2)Cl2, whose T1 diagnostic is 0.061.", "In ωB97X-D3(BJ) CoH(NH2)Cl2 has a quartet form at least 357 kJ/mol lower, in which a new H–N bond has formed and a ligand has left the Co, so it may not last.", "At 100 °C and 1 bar a complex's free energy in ωB97M-V is 72 kJ/mol under both the free reactants' and the products'. So once collisions have cooled it the pair can be held there."]}, "run_times": ["search over shapes, conformers and spins, with the learned potential OrbMol-v2, 3 runs (3 to 7 atoms): 10 to 53 s each on 4 vCPUs (AMD EPYC, Intel Xeon).", "ωB97X-D3(BJ) relaxations and vibrations, and single points in four functionals, in PySCF, 2 runs (3 to 7 atoms): 1,022 to 3,377 s each on 16 vCPUs (AMD EPYC, Intel Xeon).", "ωB97X-D3(BJ) relaxations and vibrations, and single points in four functionals, in PySCF (4 atoms): 16 s on 4 vCPUs (AMD EPYC).", "search for a reaction's path, with the learned potential OrbMol-v2, 4 runs (7 atoms): 121 to 305 s each on 16 vCPUs (AMD EPYC).", "ωB97X-D3(BJ) saddle search and vibrations, and single points in four functionals, in PySCF (7 atoms): 1,780 s on 8 vCPUs (AMD EPYC).", "ωB97X-D3(BJ) relaxation of a complex, its vibrations, and single points in four functionals, in PySCF (7 atoms): 512 s on 8 vCPUs (AMD EPYC).", "CCSD(T) in a triple-zeta basis, and MP2 in that and a quadruple-zeta one, in PySCF (3 atoms): 379 s on 8 vCPUs (AMD EPYC).", "CCSD(T) in a triple-zeta basis, and MP2 in that and a quadruple-zeta one, in PySCF (4 atoms): 8 s on 4 vCPUs (AMD EPYC).", "CCSD(T) in a triple-zeta basis, and MP2 in that and a quadruple-zeta one, in PySCF (7 atoms): 1,092 s on 16 vCPUs (AMD EPYC)."]}